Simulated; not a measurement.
{"film": "amorphous In–Ga–Zn oxide (In:Ga:Zn = 2:1:2)", "defect": "one added Cl", "series": "Added Cl atoms in amorphous In–Ga–Zn oxide (In:Ga:Zn = 2:1:2), from site to site", "method": "Plane-wave PAW DFT in our DFT code, at the one k-point (¼, ¼, ¼) and at the film's own fixed lattice. r²SCAN found the structures, with the middle of a smooth cutoff at 330 eV in the searches and then at 540 eV. HSE06, DD-PBE0 and HISS are single points at those structures, at 510 eV. DD-PBE0 has 1/ε∞ = 0.265 of exact exchange, by the film's calculated ε∞, and HISS is a double range-separated hybrid. An even number of electrons was relaxed without spin, and then tested for a lower magnetic state in r²SCAN, but not in the hybrids. \"HSE06, relaxed\" is no single point, but has each structure converged again in HSE06. At each charge DFT relaxed starting structures about the site. Where a first round of those gave a form of the wanted sort, with an even number of electrons, a learned potential proposed more. The lowest form of that sort was taken, which needn't be the lowest in the cell. Where hops were searched, it then settled, step by step, into any lower minimum that it reaches with its charge kept, either over less than 0.2 eV or, if that minimum is no hop away, by a way no higher than its lowest hop. The film wasn't annealed about it. Only the ion Cl⁻ was searched, between the film's atoms or in the place of an O that it pushes out. The first starts lay within about 3.5 Å of the chosen O, and were followed wherever they relaxed to. A hop moves the defect by over 1.5 Å, or changes which anions are bonded to each other. It keeps its charge all the way, and in r²SCAN has a barrier back of at least 0.15 eV. Ways on which the charge leaves for a band weren't aimed at, and don't count. A move of under 2.5 Å counts only if the ion both loses a metal and gains one. Changing places with an O was hardly searched. A hop may only cross the void that it's in, and leaving that can take several times as much, so the lowest doesn't show how mobile it is. A hop's barrier is r²SCAN's highest saddle over the start, with no zero-point energy or correction for images. Where it has several, those within 0.1 eV of that one were tested too, and some lower ones, as where its prefactor is large. Its rate adds the waiting time over any of them that lengthens the wait by a quarter or more in some method. An untested one may still be the slowest. A rate is along that one way, and counts no time in any minimum but the start. A hop's end may fall further. A single hop may be undone, so these aren't the activation energies of diffusion. Climbing-image nudged elastic bands (NEBs) ran towards the likeliest neighbouring minima. A saddle was sought at each hump, and any that converged was relaxed down both sides, until saddles, or NEBs with no hump, joined the two ends, or a few rounds had run. The lowest hops found are given, with each sort of end in turn. Rates are from harmonic transition-state theory with quantum modes and no thermal expansion, times Skodje and Truhlar's tunnelling factor for a parabolic barrier. A prefactor is one saddle's rate divided by exp(−barrier/kT), so it includes the zero-point energy, which the barrier leaves out. Every method's rate has r²SCAN's prefactor, in which any other mode within 15 cm⁻¹ of zero counts as 15. The modes are the whole cell's, at the lower cutoff. Structures and charges are r²SCAN's. A way that was still unjoined after a few rounds of NEBs was dropped, unless those put it under every joined hop, in which case more were run. In, Ga and Zn count as bonded to O, F or N within 2.65, 2.35 and 2.5 Å, and to Cl within 0.35 more. Two anions are bonded within 2.1 Å, or 2.3 with Cl. A metal's count of O leaves out an added O₂. Its bond to O is broken or made if it passes that length by 0.15 Å on both sides.", "film's_making": "The film is modelled by 7 cubic, periodic and stoichiometric cells of 161 atoms, with no surface and no hydrogen of their own. A learned potential cooled each from a melt, at 10 K/ps from 1,900 to 700 K, at no pressure. 1 more of this film's cells was dropped for beginning to crystallise. r²SCAN relaxed the cells to zero pressure, though a cube keeps a shear stress of about 1 GPa, and aged them: it put a vacancy (neutral, and +2) or a proton at each O, or a hydride beside each metal atom, relaxed, undid that and relaxed again, and kept any form that was over 0.04 eV lower with no O–O or metal–metal bond. A wider search can still find lower ones. A sputtered or ALD film isn't made so, and its structure may differ.", "known_errors": "At 14 sites of seven such defects in two compositions, r²SCAN's search was repeated with about twice the starts and paths. Two, of F and Cl in an O's place, found lower starts and hadn't ended. Of the others' 14 lowest barriers, eight stayed within 0.05 eV, and six fell, by 3 to 23%, so a lower hop is often missed. Converged again in cells four times as large, in r²SCAN at the lower cutoff, 13 barriers moved by 0.06 eV (root mean square; 4% of their mean), and one of them by about 20%. Another, which moves 26 atoms, didn't converge there. At the same structures, 94 r²SCAN barriers, none of them O₂'s, differed in VASP by 0.05 eV (root mean square; 4% of their mean), and the oxide ion's by 9%. Against the RPA at the same structures, 131 barriers of F, Cl, N₂ and the oxide ion differed by 8% in r²SCAN, 4% in HSE06, 5% in DD-PBE0 and 14% in HISS (root mean squares, over their mean of 1.3 eV). These defects' prefactors weren't tested, and nor was the harmonic approximation.", "lab_check": "We know of no measured barrier or rate that is surely this defect's, so these values are unchecked.", "cell": {"atoms": "In28 Ga14 Zn28 O91", "side_Å": 12.69, "film's_density_g/cm³": 6.03}, "site": "cell 7, site 105, an O that was chosen at random, apart from its cell's others", "charges": [{"charge": "−1", "start": {"it_is": "a chloride ion", "its_anions": [{"atom": "Cl", "its_metals_(and_how_many_O_each_has)": "Zn at 2.57 Å (4 O), In at 2.58 Å (5 O)", "Bader_charge_e": -0.7}]}, "search": "21 relaxations at neighbouring places, 36 NEBs and 15 saddles, some of which may be the same", "hops": [{"hop": "Cl moves to another place", "its_move_Å": 1.67, "its_metals": {"kept": "Zn", "lost": "In", "gained": "InZn2"}, "saddles_on_the_way": 1, "film's_change": {"furthest_move": "O by 2.01 Å", "move_over_0.5_Å": "2 O, 1 Cl, 1 Ga and 1 Zn", "bonds_broken": "1 In–O and 1 Zn–O", "bonds_made": "1 In–O, 1 Ga–O and 2 Zn–O"}, "saddle": {"its_unstable_mode_moves_most": "O", "its_anions": [{"atom": "Cl", "its_metals_(and_how_many_O_each_has)": "Zn at 2.32 Å (3 O), Zn at 2.56 Å (3 O), Zn at 2.78 Å (4 O), In at 2.87 Å (4 O)", "Bader_charge_e": -0.66}], "moving_O's_metals": "Zn at 1.85 Å (4 O), In at 1.99 Å (4 O)", "atoms_within_3.5_Å_of_the_moving_O_xyz": "O 0.00 0.00 0.00; Zn 0.34 0.32 -1.79; In 1.12 -0.90 1.38; O -2.41 0.06 1.25; Ga -1.15 2.50 -0.02; O -0.55 2.17 -1.78; Ga -2.25 -1.71 0.81; Cl 2.87 0.11 -0.65; O -1.48 -2.45 -0.68; O -0.62 2.34 1.75; O 0.37 -0.08 3.10; O -1.25 -0.30 -2.91", "imaginary_wavenumber_cm⁻¹": 92}, "end": {"it_is": "a chloride ion", "its_anions": [{"atom": "Cl", "its_metals_(and_how_many_O_each_has)": "Zn at 2.29 Å (3 O), Zn at 2.64 Å (4 O), In at 2.74 Å (4 O), Zn at 2.75 Å (4 O)", "Bader_charge_e": -0.65}]}, "end_over_the_start_eV": {"r²SCAN": 1.57, "HSE06": 1.62, "DD-PBE0": 1.64, "HISS": 1.79}, "barrier_eV": {"r²SCAN": 1.88, "HSE06": 1.92, "DD-PBE0": 1.93, "HISS": 2.04, "HSE06, relaxed": 1.92}, "barrier's_range_across_methods": {"eV": 0.16, "percent_of_their_mean": 8}, "zero-point_change_eV": -0.02, "rates": {"100 °C": {"prefactor_THz": 34.0, "log10_of_the_rate_per_second": {"r²SCAN": -11.8, "HSE06": -12.4, "DD-PBE0": -12.6, "HISS": -14.0, "HSE06, relaxed": -12.4}, "range_in_decades": 2.1}, "250 °C": {"prefactor_THz": 34.0, "log10_of_the_rate_per_second": {"r²SCAN": -4.6, "HSE06": -5.0, "DD-PBE0": -5.1, "HISS": -6.1, "HSE06, relaxed": -5.0}, "range_in_decades": 1.5}, "400 °C": {"prefactor_THz": 34.0, "log10_of_the_rate_per_second": {"r²SCAN": -0.5, "HSE06": -0.9, "DD-PBE0": -0.9, "HISS": -1.7, "HSE06, relaxed": -0.9}, "range_in_decades": 1.2}}, "notes": ["At the end, relaxing in HSE06 led to another structure, with a move of 0.6 Å, so that has no value."]}, {"hop": "Cl moves to another place", "its_move_Å": 3.64, "its_metals": {"kept": "Zn", "lost": "In", "gained": "InGa"}, "saddles_on_the_way": 3, "film's_change": {"furthest_move": "Cl by 3.64 Å", "move_over_0.5_Å": "1 Cl, 6 O, 1 Ga and 1 In", "bonds_broken": "1 In–O, 1 Ga–O and 2 Zn–O", "bonds_made": "4 Ga–O and 1 Zn–O"}, "saddle": {"its_unstable_mode_moves_most": "Cl", "its_anions": [{"atom": "Cl", "its_metals_(and_how_many_O_each_has)": "Zn at 2.39 Å (4 O), In at 2.51 Å (5 O), In at 2.73 Å (4 O)", "Bader_charge_e": -0.66}], "atoms_within_3.5_Å_of_the_moving_Cl_xyz": "Cl 0.00 0.00 0.00; Zn 0.43 -0.99 -2.13; In 0.76 1.78 1.60; O -1.32 1.39 1.90; In 0.87 -2.35 1.08; O 0.94 -2.41 -0.92; O 1.25 0.77 -2.47; Zn 0.57 2.37 -1.65; O -0.37 2.98 -0.04; O -0.14 -1.58 2.66; O -2.67 -1.36 1.16; Ga -2.13 2.44 0.46; O 1.97 0.27 2.76; O -1.50 -1.45 -2.76", "imaginary_wavenumber_cm⁻¹": 40}, "end": {"it_is": "a chloride ion", "its_anions": [{"atom": "Cl", "its_metals_(and_how_many_O_each_has)": "Zn at 2.46 Å (4 O), Ga at 2.55 Å (5 O), In at 2.67 Å (5 O)", "Bader_charge_e": -0.68}]}, "end_over_the_start_eV": {"r²SCAN": 1.47, "HSE06": 1.44, "DD-PBE0": 1.43, "HISS": 1.45, "HSE06, relaxed": 1.44}, "barrier_eV": {"r²SCAN": 2.05, "HSE06": 1.98, "DD-PBE0": 1.97, "HISS": 1.92, "HSE06, relaxed": 1.98}, "barrier's_range_across_methods": {"eV": 0.14, "percent_of_their_mean": 7}, "zero-point_change_eV": 0.05, "other_saddles_that_slow_it": [{"over_r²SCAN's_highest_eV": {"r²SCAN": -0.02, "HSE06": 0.04, "DD-PBE0": 0.04, "HISS": 0.11}, "imaginary_wavenumber_cm⁻¹": 52, "zero-point_change_eV": 0.03, "prefactor_THz": {"100 °C": 1.3, "250 °C": 1.6, "400 °C": 1.7}}], "rates": {"100 °C": {"prefactor_THz": 0.14, "log10_of_the_rate_per_second": {"r²SCAN": -16.6, "HSE06": -15.7, "DD-PBE0": -15.5, "HISS": -15.3, "HSE06, relaxed": -15.7}, "range_in_decades": 1.3}, "250 °C": {"prefactor_THz": 0.18, "log10_of_the_rate_per_second": {"r²SCAN": -8.6, "HSE06": -7.9, "DD-PBE0": -7.8, "HISS": -7.6, "HSE06, relaxed": -7.9}, "range_in_decades": 1.0}, "400 °C": {"prefactor_THz": 0.2, "log10_of_the_rate_per_second": {"r²SCAN": -4.1, "HSE06": -3.6, "DD-PBE0": -3.5, "HISS": -3.3, "HSE06, relaxed": -3.6}, "range_in_decades": 0.8}}, "notes": ["Its rates count the other saddle given too, while the barrier and the prefactor beside them are those of r²SCAN's highest alone. A height over it is from single points at both saddles, as the search left them, with spin tested only at a narrow gap. Relaxed HSE06 takes HSE06's."]}], "barriers_of_the_other_hops_that_were_found,_in_r²SCAN_at_the_lower_cutoff_eV": [2.28, 2.63]}], "note_on_the_runs": "A run of rough relaxations has up to four, with the time of all and the steps of the longest.", "run_times": ["rough r²SCAN relaxations of a search, in our DFT code, 6 runs (162 atoms): 245 to 778 s each on 4 vCPUs (AMD EPYC).", "rough r²SCAN bands, with their saddles and descents, in our DFT code, 36 runs (162 atoms): 207 to 4,336 s each on 4 vCPUs (AMD EPYC, AMD EPYC 9755, Intel Xeon).", "r²SCAN saddle search and single point, in our DFT code, 2 runs (162 atoms): 327 to 467 s each on 8 vCPUs (AMD EPYC 9755, Intel Xeon).", "single points in HSE06, DD-PBE0, HISS, with the search for lower states, in our DFT code, 4 runs (162 atoms): 38 to 60 s each on one H100.", "HSE06 saddle search and single point, in our DFT code, 2 runs (162 atoms): 28 to 30 s each on one H100.", "r²SCAN relaxation and single point, in our DFT code, 2 runs (162 atoms): 416 to 420 s each on 8 vCPUs (Intel Xeon).", "HSE06 relaxation and single point, in our DFT code, 2 runs (162 atoms): 24 to 27 s each on one H100.", "the whole cell's rough r²SCAN force constants, by finite differences, in our DFT code, 4 runs (162 atoms): 166 to 194 s each on one H100.", "single points in r²SCAN, HSE06, DD-PBE0, HISS, with the search for lower states, in our DFT code, 2 runs (162 atoms): 45 to 66 s each on one H100."]}